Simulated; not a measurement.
{"formula": "LaThNi2", "space_group": "P2_1/m", "property": "Bader charges", "method": {"name": "r²SCAN, with Bader's analysis of the density", "program": "our DFT code", "known_error": "In our tests on over 100 crystals, our DFT code's and VASP's mean charges of an element differed by 0.01 e in the median, and by about 0.3 e at most, in perchlorates, where our DFT code's match a calculation with all the electrons."}, "notes": ["A Bader charge is not an oxidation state: in a salt it's usually smaller, and in an alloy it also counts how the atoms share the space.", "Our own script averages the atoms' charges, and gives any maximum of the density on a bond between two like atoms of a non-metal or metalloid to those atoms.", "Electrons between the atoms, as in an electride, count as an atom's unless the density has a maximum there.", "The values leave out spin–orbit coupling."], "values": {"mean_charges_e": {"La": 1.18, "Th": 1.23, "Ni": -1.21}, "mean_basin_volumes_Å3": {"La": 23.9, "Th": 24.4, "Ni": 20.3}}, "structure": {"cell": {"a": 5.79, "b": 4.313, "c": 7.461, "beta": 107.65}, "sites": [["La", "2e", 0.2376, 0.25, 0.433], ["Th", "2e", 0.2325, 0.25, 0.9334], ["Ni", "2e", 0.6482, 0.25, 0.2624], ["Ni", "2e", 0.6757, 0.25, 0.8169]], "relaxed_in": "r²SCAN", "starting_structure": "a guess, made by putting other elements into another crystal's structure, and relaxing or resizing it with learned potentials"}, "ground_state": {"method": "r²SCAN", "program": "our DFT code", "energy_above_hull_meV_per_atom": 0, "magnetic_order": "none"}, "run_times": {"this_property": ["Our DFT code, r²SCAN single point with Bader charges (8 atoms, 490 k-points): 21 s on 16 vCPUs (Intel Xeon)."]}}